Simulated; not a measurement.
{"formula": "VCo2Pt6", "space_group": "Fmmm", "property": "Bader charges", "method": {"name": "r²SCAN, with Bader's analysis of the density", "program": "our DFT code", "known_error": "In our tests on over 100 crystals, our DFT code's and VASP's mean charges of an element differed by 0.01 e in the median, and by about 0.3 e at most, in perchlorates, where our DFT code's match a calculation with all the electrons."}, "notes": ["Sites are numbered by element in the order of the structure's list, and are given only where an element's atoms differ by 0.05 e or more.", "A Bader charge is not an oxidation state: in a salt it's usually smaller, and in an alloy it also counts how the atoms share the space.", "Our own script averages the atoms' charges, and gives any maximum of the density on a bond between two like atoms of a non-metal or metalloid to those atoms.", "Electrons between the atoms, as in an electride, count as an atom's unless the density has a maximum there.", "The values leave out spin–orbit coupling.", "The remaining notes are on the crystal's structure and ground state.", "r²SCAN can give a metal moments that are too large, or that the real one lacks, and can choose the wrong order."], "structure": {"cell": {"a": 3.848, "b": 11.467, "c": 11.554}, "sites": [["V", "4a", 0, 0, 0], ["Co", "8i", 0, 0, 0.3346], ["Pt", "8h", 0, 0.3441, 0], ["Pt", "16m", 0, 0.1565, 0.1666]], "relaxed_in": "r²SCAN", "starting_structure": "a guess, made by putting other elements into another crystal's structure, and relaxing or resizing it with learned potentials"}, "values": {"mean_charges_e": {"V": 1.42, "Co": 0.56, "Pt": -0.42}, "charges_of_unlike_sites_e": {"Pt1": -0.46, "Pt2": -0.41}, "mean_basin_volumes_Å3": {"V": 8.7, "Co": 9.9, "Pt": 16.5}}, "ground_state": {"method": "r²SCAN", "program": "our DFT code", "energy_above_hull_meV_per_atom": 0, "magnetic_order": "ferrimagnetic"}, "run_times": {"this_property": ["Our DFT code, r²SCAN single point with Bader charges (9 atoms, 648 k-points, spin-polarised): 44 s on 16 vCPUs (AMD EPYC)."]}}